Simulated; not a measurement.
{"series": "Single impacts of Ar at 25 eV on Mo(110), along the normal, aimed at point 2 of an evenly scattered sequence", "what_changes": "the surface's ending or coverage, and with it the atoms at the aim", "about": "These values are gathered from the members' own records, and the series may have further members that aren't given here. A pair of members is compared in the methods that have both. The methods disagree on it if two put it in opposite orders, each by more than any stated margin, and it's otherwise too close to tell if one is within that margin. Signs are counted likewise. A percentage is null where the mean size is within the margin. Agreement between methods doesn't show that they're right.", "quantities": [{"quantity": "the share of its energy that the projectile takes away, in %", "methods_and_checks": [{"for": ["Mo(110), with half a layer of O in threefold hollows (2×1)"], "about": "Each value is from one trajectory of a neutral atom into a slab at rest, by Born–Oppenheimer dynamics in VASP in the functional that is named. It hasn't been checked against measurements. The periodic cells are small, which can change what leaves and the damage. Such cells were tested against much larger ones with Ar, on a learned potential. Where either cell lost an atom off its top, both lost as many in about 70%. The counts of broken bonds differed by 28% of their mean. Bonds are judged by distance."}, {"for": ["bare Mo(110)"], "about": "Each value is from one trajectory of a neutral atom into a slab at rest, by Born–Oppenheimer dynamics in VASP in the functional that is named. In r²SCAN this method passed our check against measured scattering and trapping of noble gases on Pt and W, which doesn't test damage or sputtering. The periodic cells are small, which can change what leaves and the damage. Such cells were tested against much larger ones with Ar, on a learned potential. Where either cell lost an atom off its top, both lost as many in about 70%. The counts of broken bonds differed by 28% of their mean. Bonds are judged by distance."}], "members": [{"member": "Mo(110), with half a layer of O in threefold hollows (2×1)", "note": "In r²SCAN: The Ar is reflected, and keeps 4.54 eV (18.2% of its energy). Nothing else leaves within 314 fs. No bond is left broken or new.", "r²SCAN": 18.2}, {"member": "bare Mo(110)", "note": "In r²SCAN: The Ar is reflected, and keeps 2.20 eV (8.8% of its energy). Nothing else leaves within 499 fs. No bond is left broken or new.", "r²SCAN": 8.8}]}, {"quantity": "the projectile's greatest depth beneath the top layer of Mo atoms, in Å", "methods_and_checks": [{"for": ["Mo(110), with half a layer of O in threefold hollows (2×1)"], "about": "Each value is from one trajectory of a neutral atom into a slab at rest, by Born–Oppenheimer dynamics in VASP in the functional that is named. It hasn't been checked against measurements. That layer's height is the one above which the slab at rest has about one such atom per 30 Å²."}, {"for": ["bare Mo(110)"], "about": "Each value is from one trajectory of a neutral atom into a slab at rest, by Born–Oppenheimer dynamics in VASP in the functional that is named. In r²SCAN this method passed our check against measured scattering and trapping of noble gases on Pt and W, which doesn't test damage or sputtering. That layer's height is the one above which the slab at rest has about one such atom per 30 Å²."}], "members": [{"member": "Mo(110), with half a layer of O in threefold hollows (2×1)", "note": "Its highest Mo, which is bonded to 10 Mo and 2 O, lies 0.0 Å above that layer, and its highest atom of any kind 1.1 Å.", "r²SCAN": -1.48}, {"member": "bare Mo(110)", "note": "Its highest Mo, which is bonded to 10 Mo, lies 0.0 Å above that layer, and its highest atom of any kind 0.0 Å.", "r²SCAN": 0.0}]}, {"quantity": "the greatest kinetic energy of any of the slab's atoms, in eV", "methods_and_checks": [{"for": ["Mo(110), with half a layer of O in threefold hollows (2×1)"], "about": "Each value is from one trajectory of a neutral atom into a slab at rest, by Born–Oppenheimer dynamics in VASP in the functional that is named. It hasn't been checked against measurements."}, {"for": ["bare Mo(110)"], "about": "Each value is from one trajectory of a neutral atom into a slab at rest, by Born–Oppenheimer dynamics in VASP in the functional that is named. In r²SCAN this method passed our check against measured scattering and trapping of noble gases on Pt and W, which doesn't test damage or sputtering."}], "members": [{"member": "Mo(110), with half a layer of O in threefold hollows (2×1)", "r²SCAN": 5.4}, {"member": "bare Mo(110)", "r²SCAN": 5.07}]}, {"quantity": "the potential energy at the step with the greatest force on the projectile, in eV", "methods_and_checks": ["Single points in VASP on structures from one r²SCAN trajectory for each member, counted from the slab at rest and the projectile far away. All the methods share those structures, and what an impact leaves is partly chance, so their agreement doesn't make a jump between members a trend. No such energy has been checked against a measurement."], "members": [{"member": "Mo(110), with half a layer of O in threefold hollows (2×1)", "r²SCAN": 14.12, "r²SCAN+rVV10": 13.89, "PBEsol": 13.13, "RPBE": 14.93}, {"member": "bare Mo(110)", "r²SCAN": 14.12, "r²SCAN+rVV10": 13.9, "PBEsol": 12.93, "RPBE": 14.94}], "agreement": {"margin": 0.2, "all methods": {"on_each_member's_sign": {"agree": 2, "disagree": 0}, "on_each_pair's_order": {"agree": 0, "disagree": 0, "too_close_to_tell": 1}}, "r²SCAN+rVV10 against r²SCAN": {"on_each_member's_sign": {"agree": 2, "disagree": 0}, "on_each_pair's_order": {"agree": 0, "disagree": 0, "too_close_to_tell": 1}, "mean_difference": -0.225, "mean_absolute_difference_as_percent_of_the_mean_size": 1.6, "mean_absolute_difference_in_changes_between_members_as_percent_of_their_mean_size": null}, "PBEsol against r²SCAN": {"on_each_member's_sign": {"agree": 2, "disagree": 0}, "on_each_pair's_order": {"agree": 0, "disagree": 0, "too_close_to_tell": 1}, "mean_difference": -1.09, "mean_absolute_difference_as_percent_of_the_mean_size": 7.7, "mean_absolute_difference_in_changes_between_members_as_percent_of_their_mean_size": null}, "RPBE against r²SCAN": {"on_each_member's_sign": {"agree": 2, "disagree": 0}, "on_each_pair's_order": {"agree": 0, "disagree": 0, "too_close_to_tell": 1}, "mean_difference": 0.815, "mean_absolute_difference_as_percent_of_the_mean_size": 5.8, "mean_absolute_difference_in_changes_between_members_as_percent_of_their_mean_size": null}}}]}